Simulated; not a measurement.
{"material": "Pnma La₂TiO₅(001) on Cc Cu₂SiSe₃(010)", "family": "junctions of semiconductors and insulators", "design": {"substrate": "Cu2SiSe3", "film": "La2TiO5", "fit": 1}, "method": "One abrupt interface between two stoichiometric slabs in vacuum, at 0 K, with the film strained to the substrate. Indices are on the axes of each space group's standard setting. Each crystal was relaxed beforehand in r²SCAN+rVV10 in VASP. The learned potential PET-MAD ranked its faces and endings, and with D3 chose the arrangement, and but for magnetic metals and some other magnets set the film's thinning and inner displacements and each slab's far face, which DFT holds as they are. r²SCAN+rVV10 in our DFT code (PAW, 480 eV, dipole correction) relaxed up to 6 Å on each side of the interface, and the same atoms of each slab alone, for up to three pairs of endings. The values are those of the pair with the highest work of separation less the cost of its two cuts, which is the potential's less what the bare slabs gain in DFT. Band edges are those of the unstrained bulk crystals in HSE06, plus any spin–orbit shift from r²SCAN in VASP, lined up by the atoms' potentials in each slab's middle, and followed to the interface along any field there.", "check_against_measurements": {"summary": "The valence offsets were compared with published measurements on 103 pairs, whatever face was measured, and the conduction offsets on 40, many of them derived from measured gaps. They were 0.91 and 0.93 eV off (root mean square). Half of the valence offsets were within 0.38 eV, but 19 missed by over 1 eV, and the worst by 3.9 eV. Sorted afterwards, those with a face that is said to be made neutral by a partly filled plane, or with a warning of a field, did no better than predicting no change, and those with a gap of over 6 eV were about 1.2 eV off. The work and the dipole are unchecked. About a fifth of the library was added after this comparison: most of its magnets, ordered alloys and semimetals, every crystal of over 24 atoms, and those with Pr, Nd or a noble gas.", "properties": {"valence offset": {"bar": "missed, with a mean error in a change of 0.92 eV, against a bar of 0.35 and 1.76 for predicting no change", "least_change_taken_as_resolved": "0.95 eV"}, "conduction offset": {"bar": "missed, with a mean error in a change of 0.70 eV, against a bar of 0.35 and 1.42 for predicting no change", "least_change_taken_as_resolved": "0.95 eV"}}}, "known_limit": "Our DFT code often warns that a k-mesh, which is shifted off Γ, lacks the crystal's symmetry. For 107 bulk crystals with that warning, the HSE06 gaps were within 0.1 eV of VASP's. Its effect on the slabs is untested.", "warnings": ["Only those faces of La₂TiO₅ that have small cells were tried, so it may have one of lower energy.", "Nothing tests how far the two crystals would react in time, or whether this interface could be grown. Other faces, endings or oxygen contents can give very different values."], "substrate": {"formula": "Cu2SiSe3", "space_group": "Cc", "lattice_lengths_A": [6.653, 11.686, 6.659], "face": "(010)", "cells_in_the_ending": 1, "outer_planes_before_relaxing": "CuSiSe₂, Cu₂Se₂ at 2.0 Å", "on_the_relaxed_bare_face": "each element's outermost atom lies at a depth of 0.0 Å for Se, 1.0 Å for Cu and 1.0 Å for Si", "hse06_gap_eV": 1.41, "r2scan_rvv10_gap_without_spin_orbit_coupling_eV": 0.71, "spin_orbit_coupling_included": true, "bare_ionisation_energy_eV": 5.6, "bare_electron_affinity_eV": 4.19}, "film": {"formula": "La2TiO5", "space_group": "Pnma", "lattice_lengths_A": [10.996, 3.919, 11.378], "face": "(001)", "cells_in_the_ending": 1, "outer_planes_before_relaxing": "O, La at 0.3 Å, TiO₂ at 1.0 Å, O at 1.5 Å", "on_the_relaxed_bare_face": "each element's outermost atom lies at a depth of 0.0 Å for O, 0.2 Å for La and 1.0 Å for Ti", "note": "The lattice lengths are the unstrained crystal's, and the bare levels the strained film's.", "hse06_gap_eV": 5.09, "r2scan_rvv10_gap_without_spin_orbit_coupling_eV": 3.82, "spin_orbit_coupling_included": true, "bare_ionisation_energy_eV": 6.09, "bare_electron_affinity_eV": 1.0}, "fit": "2 cells of La₂TiO₅(001) on 2 of Cu₂SiSe₃(010), with [010] along [101], in 84.1 Å² and 224 atoms; the film is strained by −0.7% and −1.8% in the plane and +1.5% along its normal", "values": {"valence_offset_eV": -2.79, "conduction_offset_eV": 0.89, "work_of_separation_J_per_m2": 1.51, "shortest_distance_across_A": 1.62, "interface_dipole_eV": -2.3, "alignment": "straddling (type I), with the lower conduction edge in Cu₂SiSe₃ and the higher valence edge in Cu₂SiSe₃"}, "standard_errors": {}, "definitions": {"valence_offset_eV": "The film's valence edge less the substrate's.", "conduction_offset_eV": "The film's conduction edge less the substrate's.", "work_of_separation_J_per_m2": "The energy to part the interface into two relaxed slabs, with the film still strained.", "shortest_distance_across_A": "The shortest distance between an atom of the substrate and one of the film.", "interface_dipole_eV": "How far joining raises the film's levels against the substrate's, from where a common vacuum level puts them."}, "search": ["the learned potential PET-MAD, with D3's dispersion, relaxed 96 placings of 3 pairs of endings, and has a work of separation of 1.56 J/m² for this one", "Cu₂SiSe₃ ends, before relaxing and in one cell of its face, in CuSiSe₂, Cu₂Se₂ at 2.0 Å", "La₂TiO₅ ends, before relaxing and in one cell of its face, in O, La at 0.3 Å, TiO₂ at 1.0 Å, O at 1.5 Å"], "other_endings": ["in the same DFT with La₂TiO₅ ending in O, La at 0.5 Å, O at 0.8 Å, TiO at 2.6 Å (the cut goes through a plane of TiO₂, and leaves it partly filled, with O), which ranks 0.62 J/m² behind: valence offset −3.26 eV, conduction offset +0.42 eV, dipole −3.38 eV and work of separation 1.00 J/m², with a bare ionisation energy of 5.48 eV for La₂TiO₅ and O–Si nearest across (its joined cell's furthest atom, of Si, moved 1.31 Å; less sure, for a rearranged joined cell and a rearranged bare slab)", "in the same DFT with La₂TiO₅ ending in La, O at 0.3 Å, TiO₂ at 2.0 Å, O at 2.6 Å, which ranks 0.66 J/m² behind: valence offset −1.07 eV, conduction offset +2.62 eV, dipole −1.21 eV and work of separation 0.92 J/m², with a bare ionisation energy of 5.46 eV for La₂TiO₅ and O–Si nearest across (its joined cell's furthest atom, of O, moved 2.13 Å; less sure, for a rearranged joined cell, a rearranged bare slab and the start of a reaction or of mixing)"], "bonding": "shortest distance across 1.62 Å (O–Si, the film's atom first); contacts within 1.17 times their covalent radii and 0.7 Å of both atoms' shortest: O–Si 2.4 per nm² at 1.62–1.68 Å, O–Cu 1.2 per nm² at 2.00 Å, La–Se 2.4 per nm² at 3.05–3.06 Å, Ti–Se 4.8 per nm² at 3.07–3.24 Å, La–Cu 2.4 per nm² at 3.54–3.59 Å", "structure": {"cell_A": [[-4.545, 6.317, 0.0], [-8.761, -6.317, 0.0], [0.0, 0.0, 60.48]], "symbols": "Se Se Si Cu Se Cu Cu Se Cu Si Se Se Se Se Si Cu Se Cu Cu Se Cu Si Se Se Se Se Si Cu Se Cu Cu Se Cu Si Se Se Se Se Si Cu Se Cu Cu Se Cu Si Se Se Se Se Si Cu Se Cu Cu Se Cu Si Se Se Se Se Si Cu Se Cu Cu Se Cu Si Se Se Se Se Si Cu Se Cu Cu Se Cu Si Se Se Se Se Si Cu Se Cu Cu Se Cu Si Se Se O La O O Ti O La O O La O Ti O O La O O La O O Ti O La O O La O Ti O O La O O La O O Ti O La O O La O Ti O O La O O La O O Ti O La O O La O Ti O O La O O La O O Ti O La O O La O Ti O O La O O La O O Ti O La O O La O Ti O O La O O La O O Ti O La O O La O Ti O O La O O La O O Ti O La O O La O Ti O O La O", "substrate_atoms": 96, "positions_from_the_learned_potential_A": [[-10.94, -0.91, 7.63], [-8.69, -3.88, 7.79], [-10.57, -2.92, 8.48], [-12.74, 0.26, 8.63], [-3.25, 2.3, 9.78], [-10.05, -0.16, 9.73], [-5.55, 3.07, 9.88], [-7.69, -0.82, 10.0], [-2.29, 3.16, 11.79], [-4.44, 6.16, 11.82], [-11.03, -0.76, 11.84], [-8.75, -4.07, 11.9], [-7.71, -0.91, 13.74], [-3.3, 2.39, 13.81], [-5.47, 3.01, 13.81], [-9.98, -0.0, 13.84], [-8.72, -3.96, 15.65], [-13.25, -0.02, 15.69], [-10.98, -3.18, 15.8], [-10.99, -0.8, 15.84], [-5.6, 3.16, 17.65], [-9.85, -0.15, 17.67], [-7.68, -0.77, 17.68], [-3.33, 2.25, 17.74], [-11.03, -0.91, 19.59], [-8.74, -3.93, 19.65], [-10.91, -3.31, 19.66], [-4.54, 6.31, 19.68], [-3.29, 2.36, 21.49], [-9.92, -0.02, 21.53], [-5.54, 3.14, 21.64], [-7.67, -0.8, 21.68], [-2.27, 3.16, 23.49], [-13.18, -0.15, 23.52], [-11.01, -0.77, 23.52], [-8.76, -4.07, 23.59], [-7.63, -0.87, 25.48], [-3.39, 2.3, 25.42], [-5.52, 2.99, 25.53], [-9.87, 0.1, 25.43], [-8.88, -4.03, 27.08], [-13.17, -0.08, 27.2], [-2.37, 3.18, 27.33], [-10.94, -0.81, 27.34], [-5.11, 3.39, 29.07], [-10.1, -0.22, 29.34], [-7.95, -0.98, 29.41], [-2.84, 2.53, 29.52], [-4.29, -0.91, 7.63], [-6.58, 2.44, 7.79], [-8.46, 3.4, 8.48], [-6.09, 0.26, 8.63], [-9.91, 2.3, 9.78], [-3.4, -0.16, 9.73], [-7.66, -3.24, 9.88], [-5.58, 5.5, 10.0], [-4.4, -3.16, 11.79], [-6.55, -0.16, 11.82], [-4.37, -0.76, 11.84], [-6.65, 2.24, 11.9], [-5.6, 5.4, 13.74], [-9.96, 2.39, 13.81], [-7.58, -3.31, 13.81], [-3.33, -0.0, 13.84], [-6.61, 2.36, 15.65], [-6.6, -0.02, 15.69], [-8.87, 3.14, 15.8], [-4.34, -0.8, 15.84], [-7.71, -3.16, 17.65], [-3.2, -0.15, 17.67], [-5.58, 5.54, 17.68], [-9.98, 2.25, 17.74], [-4.38, -0.91, 19.59], [-6.63, 2.39, 19.65], [-8.8, 3.01, 19.66], [-6.65, -0.0, 19.68], [-9.94, 2.36, 21.49], [-3.27, -0.02, 21.53], [-7.65, -3.18, 21.64], [-5.56, 5.52, 21.68], [-8.93, 3.16, 23.49], [-6.53, -0.15, 23.52], [-4.36, -0.77, 23.52], [-6.65, 2.25, 23.59], [-5.68, 5.37, 25.39], [-5.37, -3.84, 25.55], [-7.55, -3.28, 25.46], [-3.48, -0.1, 25.63], [-6.59, 2.39, 27.46], [-6.56, -0.04, 27.57], [-8.93, 3.13, 27.68], [-4.21, -0.75, 27.81], [-7.61, -3.2, 28.8], [-2.77, 0.26, 29.37], [-5.17, 5.83, 29.4], [-10.23, 2.06, 29.52], [-11.59, 1.12, 52.85], [-9.38, 0.33, 52.64], [-9.39, 2.7, 51.97], [-6.7, 4.66, 52.26], [-5.35, 3.23, 51.85], [-4.03, 4.18, 51.25], [-12.67, 0.35, 50.91], [-10.41, -0.42, 50.69], [-6.12, 2.67, 50.35], [-8.47, 3.38, 50.08], [-8.29, 1.11, 49.22], [-9.71, 0.08, 48.98], [-11.24, 1.38, 48.98], [-4.89, 5.95, 48.75], [-4.89, 3.57, 48.28], [-7.24, 4.26, 47.97], [-10.05, -0.16, 47.19], [-12.41, 0.54, 46.89], [-3.64, 4.46, 46.4], [-6.02, 2.74, 46.15], [-7.56, 4.04, 46.12], [-8.92, 3.0, 45.66], [-8.94, 0.63, 45.08], [-11.19, 1.42, 44.93], [-6.81, 4.57, 44.46], [-4.56, 3.79, 44.3], [-4.54, 6.16, 43.73], [-11.93, 0.88, 43.26], [-10.4, -0.41, 43.23], [-8.02, 1.3, 42.99], [-8.03, 3.7, 42.5], [-5.67, 3.0, 42.2], [-11.65, 1.08, 41.41], [-9.3, 0.39, 41.11], [-9.31, 2.78, 40.62], [-6.92, 4.5, 40.38], [-5.38, 3.19, 40.34], [-4.03, 4.23, 39.88], [-12.77, 0.3, 39.31], [-10.52, -0.49, 39.15], [-6.14, 2.66, 38.68], [-8.39, 3.45, 38.53], [-8.41, 1.07, 37.96], [-9.77, 0.04, 37.49], [-11.3, 1.34, 37.46], [-4.93, 5.94, 37.21], [-4.92, 3.54, 36.72], [-7.28, 4.24, 36.42], [-10.1, -0.19, 35.64], [-12.45, 0.5, 35.3], [-3.72, 4.42, 34.91], [-6.22, 2.61, 34.6], [-7.63, 4.02, 34.63], [-4.58, -3.22, 34.42], [-8.71, 0.8, 33.84], [-11.01, 1.32, 32.99], [-6.9, 4.57, 32.96], [-4.69, 3.71, 32.74], [-13.19, -0.12, 32.63], [-12.1, 0.85, 31.67], [-10.79, -0.75, 30.76], [-7.87, 1.39, 31.88], [-8.06, 3.58, 31.04], [-5.85, 2.9, 30.88], [-9.31, -2.04, 52.85], [-7.11, -2.83, 52.64], [-7.12, -0.46, 51.97], [-4.42, 1.5, 52.26], [-3.08, 0.07, 51.85], [-1.75, 1.02, 51.25], [-10.4, -2.81, 50.91], [-8.14, -3.58, 50.69], [-3.85, -0.49, 50.35], [-6.2, 0.22, 50.08], [-6.01, -2.05, 49.22], [-7.44, -3.07, 48.98], [-8.96, -1.78, 48.98], [-2.62, 2.8, 48.75], [-2.61, 0.41, 48.28], [-4.97, 1.1, 47.97], [-7.78, -3.32, 47.19], [-10.14, -2.62, 46.89], [-1.37, 1.3, 46.4], [-3.75, -0.42, 46.15], [-5.29, 0.88, 46.12], [-6.64, -0.16, 45.66], [-6.67, -2.53, 45.08], [-8.92, -1.74, 44.93], [-4.54, 1.42, 44.46], [-2.28, 0.63, 44.3], [-2.26, 3.01, 43.73], [-9.66, -2.28, 43.26], [-8.13, -3.57, 43.23], [-5.74, -1.86, 42.99], [-5.75, 0.54, 42.5], [-3.4, -0.16, 42.2], [-9.38, -2.07, 41.41], [-7.03, -2.77, 41.11], [-7.03, -0.38, 40.62], [-4.65, 1.34, 40.38], [-3.11, 0.04, 40.34], [-1.76, 1.08, 39.88], [-10.5, -2.86, 39.31], [-8.25, -3.65, 39.15], [-3.86, -0.49, 38.68], [-6.12, 0.29, 38.53], [-6.14, -2.08, 37.96], [-7.5, -3.12, 37.49], [-9.03, -1.82, 37.46], [-2.66, 2.78, 37.21], [-2.65, 0.39, 36.72], [-5.0, 1.08, 36.42], [-7.83, -3.35, 35.62], [-10.2, -2.63, 35.3], [-1.38, 1.3, 34.88], [-3.72, -0.39, 34.67], [-5.31, 0.78, 34.63], [-6.68, -0.33, 34.45], [-6.7, -2.54, 33.44], [-8.96, -1.54, 33.01], [-4.58, 1.34, 32.95], [-2.31, 0.64, 32.82], [-11.01, -3.14, 32.68], [-9.77, -2.41, 31.69], [-8.53, -3.84, 31.55], [-5.55, -1.69, 31.8], [-5.85, 0.57, 31.0], [-3.42, -0.23, 30.76]], "relaxed_positions_A": [[-10.94, -0.91, 7.63], [-8.69, -3.88, 7.79], [-10.57, -2.92, 8.48], [-12.74, 0.26, 8.63], [-3.25, 2.3, 9.78], [-10.05, -0.16, 9.73], [-5.55, 3.07, 9.88], [-7.69, -0.82, 10.0], [-2.29, 3.16, 11.79], [-4.44, 6.16, 11.82], [-11.03, -0.76, 11.84], [-8.75, -4.07, 11.9], [-7.71, -0.91, 13.74], [-3.3, 2.39, 13.81], [-5.47, 3.01, 13.81], [-9.98, -0.0, 13.84], [-8.72, -3.96, 15.65], [-13.25, -0.02, 15.69], [-10.98, -3.18, 15.8], [-10.99, -0.8, 15.84], [-5.6, 3.16, 17.65], [-9.85, -0.15, 17.67], [-7.68, -0.77, 17.68], [-3.33, 2.25, 17.74], [-11.03, -0.91, 19.59], [-8.74, -3.93, 19.65], [-10.91, -3.31, 19.66], [-4.54, 6.31, 19.68], [-3.29, 2.36, 21.49], [-9.92, -0.02, 21.53], [-5.54, 3.14, 21.64], [-7.67, -0.8, 21.68], [-2.27, 3.16, 23.49], [-13.18, -0.15, 23.52], [-11.01, -0.77, 23.52], [-8.76, -4.07, 23.59], [-7.63, -0.87, 25.48], [-3.38, 2.29, 25.43], [-5.52, 2.97, 25.53], [-9.85, 0.1, 25.43], [-8.88, -4.02, 27.09], [-13.17, -0.06, 27.2], [-2.35, 3.21, 27.31], [-10.94, -0.79, 27.35], [-5.12, 3.39, 29.12], [-10.1, -0.21, 29.35], [-7.96, -0.99, 29.45], [-2.83, 2.55, 29.52], [-4.29, -0.91, 7.63], [-6.58, 2.44, 7.79], [-8.46, 3.4, 8.48], [-6.09, 0.26, 8.63], [-9.91, 2.3, 9.78], [-3.4, -0.16, 9.73], [-7.66, -3.24, 9.88], [-5.58, 5.5, 10.0], [-4.4, -3.16, 11.79], [-6.55, -0.16, 11.82], [-4.37, -0.76, 11.84], [-6.65, 2.24, 11.9], [-5.6, 5.4, 13.74], [-9.96, 2.39, 13.81], [-7.58, -3.31, 13.81], [-3.33, -0.0, 13.84], [-6.61, 2.36, 15.65], [-6.6, -0.02, 15.69], [-8.87, 3.14, 15.8], [-4.34, -0.8, 15.84], [-7.71, -3.16, 17.65], [-3.2, -0.15, 17.67], [-5.58, 5.54, 17.68], [-9.98, 2.25, 17.74], [-4.38, -0.91, 19.59], [-6.63, 2.39, 19.65], [-8.8, 3.01, 19.66], [-6.65, -0.0, 19.68], [-9.94, 2.36, 21.49], [-3.27, -0.02, 21.53], [-7.65, -3.18, 21.64], [-5.56, 5.52, 21.68], [-8.93, 3.16, 23.49], [-6.53, -0.15, 23.52], [-4.36, -0.77, 23.52], [-6.65, 2.25, 23.59], [-5.67, 5.36, 25.41], [-5.36, -3.85, 25.55], [-7.55, -3.29, 25.46], [-3.43, -0.1, 25.63], [-6.59, 2.39, 27.49], [-6.55, -0.04, 27.56], [-8.92, 3.14, 27.66], [-4.2, -0.74, 27.8], [-7.56, -3.16, 28.74], [-2.76, 0.28, 29.37], [-5.17, 5.83, 29.4], [-10.24, 2.07, 29.55], [-11.57, 1.13, 52.87], [-9.36, 0.34, 52.67], [-9.37, 2.71, 51.99], [-6.68, 4.67, 52.29], [-5.33, 3.23, 51.88], [-4.01, 4.19, 51.28], [-12.65, 0.36, 50.94], [-10.39, -0.41, 50.72], [-6.1, 2.68, 50.37], [-8.45, 3.38, 50.1], [-8.27, 1.12, 49.25], [-9.69, 0.09, 49.01], [-11.22, 1.39, 49.0], [-4.87, 5.96, 48.77], [-4.87, 3.58, 48.3], [-7.22, 4.27, 47.99], [-10.03, -0.15, 47.21], [-12.39, 0.55, 46.91], [-3.62, 4.47, 46.42], [-6.0, 2.75, 46.18], [-7.54, 4.05, 46.14], [-8.9, 3.01, 45.68], [-8.92, 0.64, 45.11], [-11.17, 1.43, 44.95], [-6.79, 4.58, 44.48], [-4.54, 3.8, 44.33], [-4.52, 6.17, 43.76], [-11.92, 0.89, 43.29], [-10.38, -0.4, 43.25], [-8.0, 1.31, 43.01], [-8.01, 3.71, 42.52], [-5.65, 3.01, 42.23], [-11.64, 1.09, 41.43], [-9.28, 0.4, 41.13], [-9.29, 2.79, 40.65], [-6.9, 4.51, 40.4], [-5.37, 3.2, 40.37], [-4.01, 4.24, 39.9], [-12.75, 0.3, 39.33], [-10.5, -0.48, 39.18], [-6.12, 2.67, 38.71], [-8.37, 3.46, 38.55], [-8.39, 1.08, 37.99], [-9.75, 0.05, 37.51], [-11.29, 1.35, 37.48], [-4.91, 5.95, 37.24], [-4.9, 3.55, 36.75], [-7.26, 4.25, 36.45], [-10.08, -0.18, 35.66], [-12.42, 0.5, 35.29], [-3.71, 4.42, 34.93], [-6.24, 2.59, 34.61], [-7.62, 4.04, 34.65], [-4.57, -3.21, 34.41], [-8.68, 0.82, 33.86], [-11.01, 1.32, 33.05], [-6.87, 4.58, 32.99], [-4.68, 3.71, 32.74], [-13.18, -0.11, 32.65], [-12.07, 0.87, 31.69], [-10.78, -0.74, 30.79], [-7.86, 1.39, 31.9], [-8.06, 3.59, 31.06], [-5.85, 2.89, 30.91], [-9.3, -2.03, 52.87], [-7.09, -2.82, 52.67], [-7.1, -0.45, 51.99], [-4.4, 1.51, 52.29], [-3.06, 0.08, 51.88], [-1.74, 1.03, 51.28], [-10.38, -2.8, 50.94], [-8.12, -3.57, 50.72], [-3.83, -0.48, 50.37], [-6.18, 0.23, 50.1], [-6.0, -2.04, 49.25], [-7.42, -3.06, 49.01], [-8.94, -1.77, 49.0], [-2.6, 2.81, 48.77], [-2.6, 0.42, 48.3], [-4.95, 1.11, 47.99], [-7.76, -3.31, 47.21], [-10.12, -2.61, 46.91], [-1.35, 1.31, 46.42], [-3.73, -0.41, 46.18], [-5.27, 0.89, 46.14], [-6.63, -0.15, 45.68], [-6.65, -2.52, 45.11], [-8.9, -1.73, 44.95], [-4.52, 1.42, 44.48], [-2.26, 0.64, 44.33], [-2.24, 3.02, 43.76], [-9.64, -2.27, 43.29], [-8.11, -3.56, 43.25], [-5.72, -1.85, 43.01], [-5.74, 0.55, 42.52], [-3.38, -0.15, 42.23], [-9.36, -2.06, 41.43], [-7.01, -2.76, 41.13], [-7.02, -0.37, 40.65], [-4.63, 1.35, 40.4], [-3.09, 0.05, 40.37], [-1.74, 1.09, 39.9], [-10.48, -2.85, 39.33], [-8.23, -3.64, 39.18], [-3.85, -0.48, 38.71], [-6.1, 0.3, 38.55], [-6.12, -2.08, 37.99], [-7.48, -3.11, 37.51], [-9.01, -1.81, 37.48], [-2.64, 2.79, 37.24], [-2.63, 0.39, 36.75], [-4.98, 1.09, 36.45], [-7.81, -3.34, 35.63], [-10.18, -2.62, 35.29], [-1.35, 1.31, 34.9], [-3.71, -0.38, 34.69], [-5.3, 0.79, 34.65], [-6.66, -0.32, 34.45], [-6.71, -2.54, 33.45], [-8.95, -1.53, 33.05], [-4.56, 1.35, 32.98], [-2.29, 0.63, 32.85], [-10.99, -3.14, 32.71], [-9.74, -2.4, 31.71], [-8.49, -3.83, 31.61], [-5.51, -1.66, 31.85], [-5.84, 0.55, 31.03], [-3.41, -0.22, 30.77]], "largest_force_eV_per_A": 0.07}, "run_times": ["structure search with the learned potential PET-MAD and D3 (224 atoms): 970 s on 16 vCPUs (AMD EPYC).", "r²SCAN+rVV10 potentials and edges of a bulk crystal in our DFT code, 2 runs (12 to 32 atoms): 9 to 14 s each on 16 vCPUs (AMD EPYC).", "HSE06 band edges of a bulk crystal in our DFT code (12 atoms): 31 s on 16 vCPUs (AMD EPYC).", "HSE06 band edges of a bulk crystal in our DFT code (32 atoms): 17 s on 60 vCPUs (AMD EPYC).", "r²SCAN+rVV10 relaxation of a slab in our DFT code, 9 runs (96 to 224 atoms): 104 to 4,613 s each on 16 vCPUs (Intel Xeon).", "r²SCAN+rVV10 single point of a slab in our DFT code, 7 runs (96 to 224 atoms): 108 to 1,927 s each on 16 vCPUs (Intel Xeon)."]}